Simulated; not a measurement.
{"material": "P6₃/mmc BN(0001) on R-3c IrF₃(0001)", "family": "junctions of semiconductors and insulators", "design": {"substrate": "IrF3", "film": "BN", "fit": 1}, "method": "One abrupt interface between two stoichiometric slabs in vacuum, at 0 K, with the film strained to the substrate. Indices are on the axes of each space group's standard setting. Each crystal was relaxed beforehand in r²SCAN+rVV10 in VASP. The learned potential PET-MAD ranked its faces and endings, and with D3 chose the arrangement, and but for magnetic metals and some other magnets set the film's thinning and inner displacements and each slab's far face, which DFT holds as they are. r²SCAN+rVV10 in our DFT code (PAW, 480 eV, dipole correction) relaxed up to 6 Å on each side of the interface, and the same atoms of each slab alone, for up to three pairs of endings. The values are those of the pair with the highest work of separation less the cost of its two cuts, which is the potential's less what the bare slabs gain in DFT. Band edges are those of the unstrained bulk crystals in HSE06, plus any spin–orbit shift from r²SCAN in VASP, lined up by the atoms' potentials in each slab's middle, and followed to the interface along any field there.", "check_against_measurements": {"summary": "The valence offsets were compared with published measurements on 103 pairs, whatever face was measured, and the conduction offsets on 40, many of them derived from measured gaps. They were 0.91 and 0.93 eV off (root mean square). Half of the valence offsets were within 0.38 eV, but 19 missed by over 1 eV, and the worst by 3.9 eV. Sorted afterwards, those with a face that is said to be made neutral by a partly filled plane, or with a warning of a field, did no better than predicting no change, and those with a gap of over 6 eV were about 1.2 eV off. The work and the dipole are unchecked. About a fifth of the library was added after this comparison: most of its magnets, ordered alloys and semimetals, every crystal of over 24 atoms, and those with Pr, Nd or a noble gas.", "properties": {"valence offset": {"bar": "missed, with a mean error in a change of 0.92 eV, against a bar of 0.35 and 1.76 for predicting no change", "least_change_taken_as_resolved": "0.95 eV"}, "conduction offset": {"bar": "missed, with a mean error in a change of 0.70 eV, against a bar of 0.35 and 1.42 for predicting no change", "least_change_taken_as_resolved": "0.95 eV"}}}, "known_limit": "Our DFT code often warns that a k-mesh, which is shifted off Γ, lacks the crystal's symmetry. For 107 bulk crystals with that warning, the HSE06 gaps were within 0.1 eV of VASP's. Its effect on the slabs is untested.", "warnings": ["Nothing tests how far the two crystals would react in time, or whether this interface could be grown. Other faces, endings or oxygen contents can give very different values."], "caution": "Some of these results are doubtful; see the notes after them.", "substrate": {"formula": "IrF3", "space_group": "R-3c", "lattice_lengths_A": [4.888, 4.888, 13.604], "face": "(0001)", "cells_in_the_ending": 2, "outer_planes_before_relaxing": "F, Ir at 1.1 Å, F₅ at 2.3 Å", "on_the_relaxed_bare_face": "each element's outermost atom lies at a depth of 0.0 Å for F and 0.2 Å for Ir", "hse06_gap_eV": 3.23, "r2scan_rvv10_gap_without_spin_orbit_coupling_eV": 1.74, "spin_orbit_coupling_included": true, "bare_ionisation_energy_eV": 7.85, "bare_electron_affinity_eV": 4.62}, "film": {"formula": "BN", "space_group": "P6_3/mmc", "lattice_lengths_A": [2.502, 2.502, 6.471], "face": "(0001)", "cells_in_the_ending": 1, "outer_planes_before_relaxing": "BN, BN at 3.2 Å", "on_the_relaxed_bare_face": "each element's outermost atom lies at a depth of 0.0 Å for N and 0.0 Å for B", "note": "The lattice lengths are the unstrained crystal's, and the bare levels the strained film's.", "hse06_gap_eV": 5.52, "r2scan_rvv10_gap_without_spin_orbit_coupling_eV": 4.72, "spin_orbit_coupling_included": false, "bare_ionisation_energy_eV": 6.33, "bare_electron_affinity_eV": 0.81}, "fit": "8 cells of BN(0001) on 2 of IrF₃(0001), with [11-20] along [1-210], in 41.4 Å² and 160 atoms; the film is strained by −2.3% and −2.3% in the plane and −1.4% along its normal", "values": {"valence_offset_eV": -0.59, "conduction_offset_eV": 1.69, "work_of_separation_J_per_m2": 0.56, "shortest_distance_across_A": 2.23, "interface_dipole_eV": -2.11, "alignment": "straddling (type I), with the lower conduction edge in IrF₃ and the higher valence edge in IrF₃"}, "standard_errors": {}, "definitions": {"valence_offset_eV": "The film's valence edge less the substrate's.", "conduction_offset_eV": "The film's conduction edge less the substrate's.", "work_of_separation_J_per_m2": "The energy to part the interface into two relaxed slabs, with the film still strained.", "shortest_distance_across_A": "The shortest distance between an atom of the substrate and one of the film.", "interface_dipole_eV": "How far joining raises the film's levels against the substrate's, from where a common vacuum level puts them."}, "search": ["the learned potential PET-MAD, with D3's dispersion, relaxed 32 placings of 2 pairs of endings, and has a work of separation of 0.58 J/m² for this one", "IrF₃(0001) is made neutral by a partly filled outer plane, and ends, before relaxing and in 2 cells of its face, in F, Ir at 1.1 Å, F₅ at 2.3 Å", "BN ends, before relaxing and in one cell of its face, in BN, BN at 3.2 Å"], "other_endings": ["in the same DFT with IrF₃ ending in Ir, F₆ at 1.1 Å, Ir₂ at 2.3 Å, which ranks 0.48 J/m² behind: valence offset −1.18 eV, conduction offset +1.10 eV, dipole −2.95 eV and work of separation 0.09 J/m², with a bare ionisation energy of 8.10 eV for IrF₃ and N–Ir nearest across (its joined cell's furthest atom, of B, moved 0.48 Å; less sure, for next to no gap in the joined cell, states deep in a bare slab's gap and a rearranged bare slab)"], "bonding": "shortest distance across 2.23 Å (N–Ir, the film's atom first); contacts within 1.17 times their covalent radii and 0.7 Å of both atoms' shortest: N–Ir 2.4 per nm² at 2.23 Å, B–Ir 2.4 per nm² at 2.63 Å", "structure": {"cell_A": [[4.888, 0.0, 0.0], [0.0, 8.467, 0.0], [0.0, 0.0, 50.4]], "symbols": "F Ir F F F F F Ir Ir F F F F F F Ir Ir F F F F F F Ir Ir F F F F F F Ir Ir F F F F F F Ir Ir F F F F F F Ir Ir F F F F F F Ir Ir F F F F F Ir F B N B N B N B N B N B N B N B N B N B N B N B N B N B N B N B N B N B N B N B N B N B N B N B N B N B N B N B N B N B N B N B N B N B N B N B N B N B N B N B N B N B N B N B N B N B N B N B N", "substrate_atoms": 64, "positions_from_the_learned_potential_A": [[0.99, 0.24, 7.35], [0.12, 2.09, 7.6], [4.17, 3.9, 7.8], [3.36, 0.98, 7.72], [1.84, 3.01, 7.48], [1.79, 5.57, 7.8], [3.89, 6.98, 7.98], [2.51, 4.22, 8.9], [4.64, 8.42, 8.91], [3.21, 8.32, 10.27], [3.28, 2.74, 10.1], [0.73, 1.34, 10.21], [0.84, 4.27, 10.02], [0.78, 7.12, 10.04], [3.21, 5.6, 10.18], [2.43, 1.39, 11.3], [0.01, 5.65, 11.25], [1.65, 2.87, 12.43], [1.58, 0.0, 12.43], [4.1, 1.37, 12.43], [4.1, 7.1, 12.43], [4.02, 4.23, 12.43], [1.65, 5.6, 12.43], [4.89, 2.82, 13.56], [2.44, 7.06, 13.56], [0.79, 7.01, 14.7], [0.87, 1.41, 14.7], [3.23, 0.04, 14.7], [3.23, 2.78, 14.7], [3.31, 5.64, 14.7], [0.79, 4.28, 14.7], [4.89, 0.0, 15.83], [2.44, 4.23, 15.83], [4.1, 1.45, 16.97], [4.02, 7.06, 16.97], [1.65, 8.42, 16.97], [1.65, 5.69, 16.97], [1.58, 2.82, 16.97], [4.1, 4.19, 16.97], [2.44, 1.41, 18.1], [4.89, 5.64, 18.1], [3.22, 5.66, 19.23], [3.25, 0.01, 19.3], [0.77, 7.06, 19.29], [0.82, 1.35, 19.28], [0.89, 4.23, 19.2], [3.28, 2.84, 19.24], [2.41, 7.05, 20.45], [0.06, 2.84, 20.37], [1.6, 8.39, 21.72], [1.65, 5.58, 21.64], [4.1, 7.1, 21.53], [4.18, 4.4, 21.39], [4.1, 1.47, 21.58], [1.78, 2.88, 21.42], [4.79, 8.46, 22.83], [2.71, 4.27, 22.7], [0.57, 7.11, 24.01], [3.4, 5.65, 23.79], [3.14, 0.28, 23.96], [3.95, 3.17, 23.87], [0.56, 1.17, 24.28], [2.29, 2.09, 24.11], [1.39, 3.93, 24.18], [0.08, 8.02, 43.05], [1.3, 0.26, 43.05], [1.29, 0.24, 39.76], [0.07, 8.0, 39.76], [0.06, 8.01, 36.49], [1.28, 0.25, 36.49], [1.29, 0.25, 33.3], [0.06, 8.01, 33.3], [0.05, 7.99, 30.04], [1.27, 0.23, 30.08], [1.29, 0.22, 26.88], [0.07, 7.98, 26.85], [3.74, 5.9, 43.05], [0.08, 6.61, 43.05], [0.07, 6.59, 39.76], [3.74, 5.88, 39.76], [3.73, 5.9, 36.49], [0.06, 6.6, 36.49], [0.06, 6.6, 33.3], [3.73, 5.89, 33.3], [3.72, 5.88, 29.99], [0.05, 6.58, 30.0], [0.08, 6.58, 26.69], [3.74, 5.87, 26.68], [2.52, 8.02, 43.05], [3.74, 0.26, 43.05], [3.74, 0.24, 39.76], [2.51, 8.0, 39.76], [2.5, 8.01, 36.49], [3.73, 0.25, 36.49], [3.73, 0.25, 33.3], [2.51, 8.01, 33.3], [2.49, 7.99, 30.04], [3.72, 0.23, 30.08], [3.74, 0.22, 26.85], [2.52, 7.99, 26.8], [1.3, 5.9, 43.05], [2.52, 6.61, 43.05], [2.51, 6.59, 39.76], [1.29, 5.88, 39.76], [1.28, 5.9, 36.49], [2.5, 6.6, 36.49], [2.51, 6.6, 33.3], [1.29, 5.89, 33.3], [1.27, 5.87, 29.99], [2.49, 6.58, 30.0], [2.52, 6.58, 26.68], [1.3, 5.87, 26.68], [0.08, 3.78, 43.05], [1.3, 4.49, 43.05], [1.29, 4.47, 39.76], [0.07, 3.77, 39.76], [0.06, 3.78, 36.49], [1.28, 4.48, 36.49], [1.29, 4.48, 33.3], [0.06, 3.78, 33.3], [0.05, 3.76, 30.04], [1.27, 4.46, 30.02], [1.3, 4.46, 26.72], [0.08, 3.75, 26.8], [3.74, 1.67, 43.05], [0.08, 2.37, 43.05], [0.07, 2.36, 39.76], [3.74, 1.65, 39.76], [3.73, 1.66, 36.49], [0.06, 2.37, 36.49], [0.06, 2.37, 33.3], [3.73, 1.66, 33.3], [3.72, 1.64, 30.09], [0.05, 2.35, 30.1], [0.07, 2.34, 26.89], [3.75, 1.63, 26.9], [2.52, 3.78, 43.05], [3.74, 4.49, 43.05], [3.74, 4.47, 39.76], [2.51, 3.77, 39.76], [2.5, 3.78, 36.49], [3.73, 4.48, 36.49], [3.73, 4.48, 33.3], [2.51, 3.78, 33.3], [2.49, 3.76, 30.04], [3.72, 4.46, 30.02], [3.74, 4.46, 26.72], [2.52, 3.77, 26.78], [1.3, 1.67, 43.05], [2.52, 2.37, 43.05], [2.51, 2.36, 39.76], [1.29, 1.65, 39.76], [1.28, 1.66, 36.49], [2.5, 2.37, 36.49], [2.51, 2.37, 33.3], [1.29, 1.66, 33.3], [1.27, 1.64, 30.09], [2.49, 2.35, 30.1], [2.52, 2.34, 26.79], [1.29, 1.63, 26.97]], "relaxed_positions_A": [[0.99, 0.24, 7.35], [0.12, 2.09, 7.6], [4.17, 3.9, 7.8], [3.36, 0.98, 7.72], [1.84, 3.01, 7.48], [1.79, 5.57, 7.8], [3.89, 6.98, 7.98], [2.51, 4.22, 8.9], [4.64, 8.42, 8.91], [3.21, 8.32, 10.27], [3.28, 2.74, 10.1], [0.73, 1.34, 10.21], [0.84, 4.27, 10.02], [0.78, 7.12, 10.04], [3.21, 5.6, 10.18], [2.43, 1.39, 11.3], [0.01, 5.65, 11.25], [1.65, 2.87, 12.43], [1.58, 0.0, 12.43], [4.1, 1.37, 12.43], [4.1, 7.1, 12.43], [4.02, 4.23, 12.43], [1.65, 5.6, 12.43], [4.89, 2.82, 13.56], [2.44, 7.06, 13.56], [0.79, 7.01, 14.7], [0.87, 1.41, 14.7], [3.23, 0.04, 14.7], [3.23, 2.78, 14.7], [3.31, 5.64, 14.7], [0.79, 4.28, 14.7], [4.89, 0.0, 15.83], [2.44, 4.23, 15.83], [4.1, 1.45, 16.97], [4.02, 7.06, 16.97], [1.65, 8.42, 16.97], [1.65, 5.69, 16.97], [1.58, 2.82, 16.97], [4.1, 4.19, 16.97], [2.44, 1.41, 18.1], [4.89, 5.64, 18.1], [3.21, 5.65, 19.2], [3.24, -0.01, 19.28], [0.75, 7.09, 19.26], [0.81, 1.36, 19.27], [0.91, 4.24, 19.19], [3.25, 2.87, 19.21], [2.38, 7.03, 20.41], [0.02, 2.86, 20.34], [1.54, 8.4, 21.64], [1.58, 5.56, 21.56], [4.06, 7.06, 21.5], [4.1, 4.4, 21.35], [3.96, 1.51, 21.5], [1.71, 2.88, 21.44], [4.72, 8.49, 22.72], [2.64, 4.3, 22.68], [0.56, 7.16, 23.9], [3.35, 5.69, 23.74], [3.05, 0.35, 23.86], [3.84, 3.29, 23.95], [0.45, 1.29, 24.11], [2.2, 2.18, 24.2], [1.36, 4.04, 24.22], [0.25, 8.04, 43.09], [1.47, 0.28, 43.09], [1.46, 0.26, 39.8], [0.24, 8.02, 39.8], [0.23, 8.03, 36.53], [1.46, 0.27, 36.53], [1.46, 0.27, 33.34], [0.24, 8.03, 33.34], [0.25, 8.03, 30.04], [1.47, 0.27, 30.01], [1.88, 0.17, 26.52], [0.67, 7.96, 26.68], [3.92, 5.92, 43.09], [0.25, 6.63, 43.09], [0.24, 6.61, 39.8], [3.91, 5.9, 39.8], [3.9, 5.92, 36.53], [0.23, 6.62, 36.53], [0.24, 6.62, 33.34], [3.9, 5.91, 33.34], [3.92, 5.91, 30.11], [0.25, 6.62, 30.1], [0.66, 6.55, 26.78], [4.33, 5.84, 26.9], [2.69, 8.04, 43.09], [3.91, 0.28, 43.09], [3.91, 0.26, 39.8], [2.69, 8.02, 39.8], [2.68, 8.03, 36.53], [3.9, 0.27, 36.53], [3.9, 0.27, 33.34], [2.68, 8.03, 33.34], [2.69, 8.03, 30.03], [3.92, 0.27, 30.01], [4.33, 0.19, 26.62], [3.1, 7.96, 26.63], [1.47, 5.92, 43.09], [2.69, 6.63, 43.09], [2.69, 6.61, 39.8], [1.46, 5.9, 39.8], [1.46, 5.92, 36.53], [2.68, 6.62, 36.53], [2.68, 6.62, 33.34], [1.46, 5.91, 33.34], [1.47, 5.91, 30.11], [2.7, 6.62, 30.1], [3.1, 6.54, 26.77], [1.88, 5.84, 26.86], [0.25, 3.8, 43.09], [1.47, 4.51, 43.09], [1.46, 4.49, 39.8], [0.24, 3.79, 39.8], [0.23, 3.8, 36.53], [1.46, 4.5, 36.53], [1.46, 4.5, 33.34], [0.24, 3.8, 33.34], [0.25, 3.79, 30.1], [1.47, 4.5, 30.12], [1.88, 4.43, 26.88], [0.66, 3.71, 26.9], [3.92, 1.69, 43.09], [0.25, 2.39, 43.09], [0.24, 2.38, 39.8], [3.91, 1.67, 39.8], [3.9, 1.68, 36.53], [0.23, 2.39, 36.53], [0.24, 2.39, 33.34], [3.9, 1.68, 33.34], [3.92, 1.68, 30.02], [0.25, 2.38, 30.05], [0.65, 2.33, 26.66], [4.33, 1.61, 26.68], [2.69, 3.8, 43.09], [3.91, 4.51, 43.09], [3.91, 4.49, 39.8], [2.69, 3.79, 39.8], [2.68, 3.8, 36.53], [3.9, 4.5, 36.53], [3.9, 4.5, 33.34], [2.68, 3.8, 33.34], [2.69, 3.79, 30.09], [3.92, 4.5, 30.13], [4.33, 4.43, 26.92], [3.1, 3.72, 26.9], [1.47, 1.69, 43.09], [2.69, 2.39, 43.09], [2.69, 2.38, 39.8], [1.46, 1.67, 39.8], [1.46, 1.68, 36.53], [2.68, 2.39, 36.53], [2.68, 2.39, 33.34], [1.46, 1.68, 33.34], [1.47, 1.68, 30.03], [2.69, 2.38, 30.03], [3.12, 2.33, 26.65], [1.89, 1.62, 26.33]], "largest_force_eV_per_A": 0.07}, "notes_on_the_results": {"warnings": ["Alone, the slab of IrF₃ has states deep in its gap, as a face that isn't fully reconstructed does. Its bare levels, the dipole and the work may therefore be far from a real surface's, and so may the line-up where the crystals hardly bond.", "The joined cell has rearranged, moving an atom of F in IrF₃ by 2.2 Å, and another search could end elsewhere.", "Alone, the slab of IrF₃ has rearranged, moving an atom of F by 2.1 Å, much as in the joined cell. Its bare levels are that slab's, and the work is measured against it."]}, "run_times": ["structure search with the learned potential PET-MAD and D3 (160 atoms): 627 s on 16 vCPUs (AMD EPYC).", "r²SCAN+rVV10 potentials and edges of a bulk crystal in our DFT code, 2 runs (4 to 8 atoms): 3 to 5 s each on 16 vCPUs (AMD EPYC).", "HSE06 band edges of a bulk crystal in our DFT code, 2 runs (4 to 8 atoms): 4 to 9 s each on 16 vCPUs (AMD EPYC).", "r²SCAN+rVV10 relaxation of a slab in our DFT code, 5 runs (64 to 160 atoms): 71 to 1,652 s each on 16 vCPUs (AMD EPYC, Intel Xeon).", "r²SCAN+rVV10 single point of a slab in our DFT code, 5 runs (64 to 160 atoms): 43 to 366 s each on 16 vCPUs (Intel Xeon)."]}